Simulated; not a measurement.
{"property": "segregation of a dopant, solute or vacancy to a planar fault", "host": "GaSb", "host_structure": "zinc-blende", "fault": "antiphase boundary on (1 1 0)", "guest": "Si on a site of Sb, at a charge of −1", "series": ["Guests on sites of Sb at the antiphase boundary on (1 1 0) in zinc-blende GaSb"], "definition": "A segregation energy is that of the cell with the guest at a site, less that with it at the reference, 7.6 Å from the fault's middle. A negative one means that the fault binds the guest. The two elements change places across the boundary, so that as built like atoms bond, as many of each. The cell has a uniform background of opposite charge, and no free carriers. The record is for this charge alone, which needn't be the stable one.", "method": "r²SCAN in VASP 6.6.1, with plane waves and PAW, in a fixed periodic cell of 128 sites, in which the faults lie 17 Å apart and the guest 10.6 Å from its images. The learned potential PET-MAD, which knows no charge, relaxed 16 starts, with the guest or its neighbours pushed off each site. r²SCAN relaxed every atom, from each ideal site, shaken and without symmetry. It took the PAW files Sb_GW, Ga and Si, and our own optimiser moved the atoms. Any Bader charges are critic2's, on VASP's grid, and any moments are within the PAW spheres. The plane waves had a cutoff of 350 eV, with Gaussian smearing of 0.01 eV, and energies are taken to zero width. The k-mesh was 2×2×1, shifted off Γ. Each final structure was run with and without spin, unless it had closed shells and a gap of over 0.4 eV, and the lower state kept. HSE06 and PBEsol repeated the main sites as single points on r²SCAN's structures, at 350 and 350 eV. The structures were scaled by 0.999 for PBEsol, which brings the pure host to that functional's own volume. HSE06 began from r²SCAN's spin, at the one k-point (¼, ¼, ¼) and with a coarser grid for the orbitals, and its energies add r²SCAN's change from those to its own mesh and grid. There is no spin–orbit coupling, and no vibration or temperature. Neighbours are listed out to 3.24 Å, or to 1.22 times the nearest one's distance if that is more. The clean fault's and the perfect crystal's values are from smaller cells, with their own meshes and cutoffs. VASP's warning BRMIX is harmless where it comes from starting a charged cell with neutral atoms' densities.", "known_errors": "No segregation energy has been checked against a measurement. Wider or longer cells moved ten guests' energies by 0.003 eV (3%) on average, and at most by 0.019. A search with about three times the starts, and harder shakes, changed one of 32 cases drawn at random by over 0.01 eV: an interstitial H, by 0.08. None of those guests had a lone pair. Any checks and tests that are quoted were made in another program, our DFT code, on like cells. On 33 cases in semiconductors, the two programs' segregation energies differed on average by 0.005 eV (2%) in r²SCAN and 0.004 (2%) in HSE06, and at most by 0.04 of 1.5 eV.", "segregation_energy_on_the_site_nearest_the_fault's_middle_eV": {"r2SCAN": -0.114, "HSE06": -0.123, "PBEsol": -0.111}, "agreement": "The methods agree on the sign. They span 0.012, or 10% of their mean size.", "sites": [{"height_ang": -1.17, "segregation_energy_eV": {"r2SCAN": -0.114, "HSE06": -0.123, "PBEsol": -0.111}, "r2SCAN": {"without_the_guest": {"neighbours_ang": "3 Ga at 2.671, 1 Sb at 2.836"}, "neighbours_ang": "3 Ga at 2.436, 1 Sb at 2.623", "move_off_the_site_ang": 0.03, "bader_charge_e": -0.1, "gap_on_a_mesh_that_misses_the_band_edges_eV": 1.03}}, {"height_ang": -3.25, "segregation_energy_eV": {"r2SCAN": 0.025, "HSE06": 0.025, "PBEsol": 0.02}, "r2SCAN": {"without_the_guest": {"neighbours_ang": "3 Ga at 2.652, 1 Ga at 2.670"}, "neighbours_ang": "3 Ga at 2.427, 1 Ga at 2.435", "move_off_the_site_ang": 0.01, "bader_charge_e": -0.1, "gap_on_a_mesh_that_misses_the_band_edges_eV": 1.07}}, {"height_ang": -5.43, "segregation_energy_eV": {"r2SCAN": -0.003}, "r2SCAN": {"without_the_guest": {"neighbours_ang": "4 Ga at 2.656"}, "neighbours_ang": "4 Ga at 2.430", "move_off_the_site_ang": 0.01, "bader_charge_e": -0.1, "gap_on_a_mesh_that_misses_the_band_edges_eV": 1.1}}, {"height_ang": -7.6, "role": "the reference", "stands_at_eV": 0.0, "r2SCAN": {"without_the_guest": {"neighbours_ang": "4 Ga at 2.655"}, "neighbours_ang": "4 Ga at 2.429", "move_off_the_site_ang": 0.01, "bader_charge_e": -0.1, "gap_on_a_mesh_that_misses_the_band_edges_eV": 1.14}}], "clean_fault_r2SCAN": {"energy_mJ_per_m2": 201, "expansion_along_the_normal_ang": 0.016, "volume_for_each_site_ang3": 28.86}, "perfect_crystal_r2SCAN": {"space_group": "F-43m (216)", "unstrained_cell_to_which_the_indices_refer": {"a_ang": 6.133, "b_ang": 6.133, "c_ang": 6.133, "alpha": 90.0, "beta": 90.0, "gamma": 90.0}, "bulk_modulus_at_fixed_shape_and_sites_GPa": 54, "unstrained_gap_on_its_own_denser_mesh_eV": 0.44}, "structures_r2SCAN": {"about": "The atoms are those nearest the guest, in Å from it, with z along the fault's normal.", "cell_ang": [[8.673, -6.133, 0.0], [8.673, 6.133, 0.0], [0.0, 0.0, 34.724]], "at_a_height_of_-1.17_ang": ["Si 0.000 0.000 0.000", "Ga 0.000 1.489 -1.925", "Ga -1.973 -1.423 0.152", "Ga 1.973 -1.422 0.152", "Sb -0.001 1.493 2.157", "Ga 2.153 -2.951 2.057", "Ga -2.155 -2.951 2.057", "Sb -2.159 -2.960 -2.053", "Sb 2.159 -2.960 -2.053", "Sb 0.000 0.073 -4.208", "Sb 4.289 -0.040 -0.014", "Sb -4.289 -0.040 -0.015", "Sb 2.135 3.107 -2.077", "Sb -2.134 3.108 -2.078", "Ga 2.135 3.103 2.102", "Ga -2.136 3.103 2.102", "Ga -0.001 -0.034 4.343"], "at_the_reference": ["Si 0.000 0.000 0.000", "Ga 0.000 1.412 1.975", "Ga 0.000 1.414 -1.974", "Ga 1.989 -1.396 0.003", "Ga -1.989 -1.396 0.003", "Sb 0.000 0.012 -4.270", "Sb 0.000 0.033 4.280", "Sb -2.136 3.032 -2.139", "Sb 2.136 3.032 -2.139", "Sb -2.137 3.029 2.146", "Sb 2.136 3.029 2.146", "Sb 2.158 -3.037 -2.116", "Sb -2.159 -3.037 -2.116", "Sb 2.158 -3.040 2.123", "Sb -2.159 -3.039 2.123", "Sb 4.295 -0.019 0.000", "Sb -4.295 -0.019 0.000"]}, "run_times": ["r²SCAN relaxation of the perfect crystal, in VASP (2 atoms): 129 s on 16 vCPUs (AMD EPYC).", "a search of a boundary's structures on the learned potential PET-MAD (32 atoms): 47 s on 16 vCPUs (AMD EPYC).", "r²SCAN relaxation of a fault, with single points of it and of the perfect crystal, in VASP (32 atoms): 2,581 s on 32 vCPUs (AMD EPYC).", "a search of a guest's sites and forms on the learned potential PET-MAD (128 atoms): 72 s on 16 vCPUs (AMD EPYC).", "r²SCAN runs of the wide cell without a guest, in VASP, 2 runs (128 atoms): 340 to 2,312 s each on 32 vCPUs (AMD EPYC, Intel Xeon).", "r²SCAN relaxation and single point of a guest at one site, in VASP, 4 runs (128 atoms): 1,133 to 1,650 s each on 32 vCPUs (AMD EPYC, Intel Xeon).", "HSE06 single points on r²SCAN's structures, in VASP, 3 runs (128 atoms): 752 to 1,482 s each on 32 vCPUs (AMD EPYC, Intel Xeon).", "PBEsol search for the perfect crystal's volume, in VASP (2 atoms): 32 s on 16 vCPUs (AMD EPYC).", "PBEsol single points on r²SCAN's structures, in VASP, 3 runs (128 atoms): 147 to 227 s each on 32 vCPUs (AMD EPYC, Intel Xeon)."]}